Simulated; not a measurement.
{"material": "Fm-3m Cu(100) on Cmcm Sr₃Sn₂O₇(100)", "family": "metals on semiconductors and insulators", "design": {"substrate": "Sr3Sn2O7", "film": "Cu", "fit": 1}, "method": "One abrupt interface between two stoichiometric slabs in vacuum, at 0 K, with the film strained to the substrate. Indices are on the axes of each space group's standard setting. Each crystal was relaxed beforehand in r²SCAN+rVV10 in VASP. The learned potential PET-MAD ranked its faces and endings, and with D3 chose the arrangement, and but for magnetic metals and some other magnets set the film's thinning and inner displacements and each slab's far face, which DFT holds as they are. r²SCAN+rVV10 in our DFT code (PAW, 480 eV, dipole correction) relaxed up to 6 Å on each side of the interface, and the same atoms of each slab alone, for up to three pairs of endings. The values are those of the pair with the highest work of separation less the cost of its two cuts, which is the potential's less what the bare slabs gain in DFT. Band edges are those of the unstrained bulk crystals in HSE06, plus any spin–orbit shift from r²SCAN in VASP, lined up by the atoms' potentials in each slab's middle, and followed to the interface along any field there.", "check_against_measurements": {"summary": "The barriers were compared with published measurements on 249 pairs, whatever face was measured and with a pair's two barriers related by its measured gap, and were 0.45 eV off for electrons and 0.53 for holes (root mean square), with the largest misses on wide gaps. Their differences between two substrates under one metal beat predicting none, though for electrons only narrowly without the gaps of over 5 eV, but those between two metals on one substrate didn't: they were 0.44 eV off against 0.38, though 70% of those measured at 0.2 eV or more had the right sign. The works were compared with those of 62 pairs, mostly from liquid drops on ceramics or glass and then raised by 28% (the median by which the solid metals' calculated surface energies exceed their liquids' measured surface tensions), and were 0.76 J/m² too high on average, most of all on nitrides, SiC and diamond, and their differences were worse than predicting none (1.04 against 0.54 J/m²). The dipole is unchecked. Where two metals' barriers were calculated to differ by 0.65 eV or more, the measured difference was typically a third of that, so a ranking of metals is the calculation's, and may not hold in real contacts. The 25 electron barriers that were calculated at 0.6 eV or less, with 1.5 eV or more for holes, were 0.5 eV too low on average. About a fifth of the library was added after this comparison: most of its magnets, ordered alloys and semimetals, every crystal of over 24 atoms, and those with Pr, Nd or a noble gas. Eleven electron barriers with those metals, seven of them Cr's, were then 0.77 eV off, or 0.43 without Cr on BN, which was 2.2 eV too low. Three more were stopped unfinished.", "properties": {"electron barrier": {"bar": "missed, with an error in a change of substrate of 0.63 eV, against a bar of 0.40 and 1.31 for predicting no change", "least_change_taken_as_resolved": "0.65 eV"}, "hole barrier": {"bar": "missed, with an error in a change of substrate of 0.80 eV, against a bar of 0.40 and 1.71 for predicting no change", "least_change_taken_as_resolved": "0.8 eV"}}, "failed": {"a barrier's change between two metals on one substrate": "an error of 0.44 eV, against a bar of 0.40 and 0.38 for predicting no change", "work of separation": "an error in a change of 1.04 J/m², against a bar of 0.45 and 0.54 for predicting no change"}}, "warnings": ["Nothing tests how far the two crystals would react in time, or whether this interface could be grown. Other faces, endings or oxygen contents can give very different values."], "caution": "Some of these results are doubtful; see the notes after them.", "substrate": {"formula": "Sr3Sn2O7", "space_group": "Cmcm", "lattice_lengths_A": [20.533, 5.791, 5.709], "face": "(100)", "cells_in_the_ending": 1, "outer_planes_before_relaxing": "Sr₂O₂, Sn₂O₂ at 1.9 Å, O₂ at 2.3 Å", "on_the_relaxed_bare_face": "each element's outermost atom lies at a depth of 0.0 Å for O, 0.2 Å for Sr and 2.0 Å for Sn", "hse06_gap_eV": 4.13, "r2scan_rvv10_gap_without_spin_orbit_coupling_eV": 3.16, "spin_orbit_coupling_included": true, "bare_ionisation_energy_eV": 5.34, "bare_electron_affinity_eV": 1.21}, "film": {"formula": "Cu", "space_group": "Fm-3m", "lattice_lengths_A": [3.569, 3.569, 3.569], "face": "(100)", "cells_in_the_ending": 1, "outer_planes_before_relaxing": "Cu, Cu at 1.8 Å", "note": "The lattice lengths are the unstrained crystal's, and the bare levels the strained film's.", "bare_work_function_eV": 4.61}, "fit": "5 cells of Cu(100) on 1 of Sr₃Sn₂O₇(100), with [031] along [001], in 33.1 Å² and 83 atoms; the film is strained by +2.6% and +1.2% in the plane and −2.7% along its normal", "values": {"electron_barrier_eV": 0.61, "hole_barrier_eV": 3.52, "work_of_separation_J_per_m2": 0.93, "shortest_distance_across_A": 2.09, "interface_dipole_eV": 2.79}, "standard_errors": {}, "definitions": {"electron_barrier_eV": "The substrate's conduction edge less the Fermi level.", "hole_barrier_eV": "The Fermi level less the substrate's valence edge.", "work_of_separation_J_per_m2": "The energy to part the interface into two relaxed slabs, with the film still strained.", "shortest_distance_across_A": "The shortest distance between an atom of the substrate and one of the film.", "interface_dipole_eV": "How far joining raises the film's levels against the substrate's, from where a common vacuum level puts them."}, "search": ["the learned potential PET-MAD, with D3's dispersion, relaxed 32 placings, and has a work of separation of 1.21 J/m² for this one", "Sr₃Sn₂O₇ ends, before relaxing and in one cell of its face, in Sr₂O₂, Sn₂O₂ at 1.9 Å, O₂ at 2.3 Å"], "other_endings": [], "bonding": "shortest distance across 2.09 Å (Cu–O, the film's atom first); contacts within 1.17 times their covalent radii and 0.7 Å of both atoms' shortest: Cu–O 6.0 per nm² at 2.09–2.10 Å, Cu–Sr 12.1 per nm² at 2.90–3.39 Å", "structure": {"cell_A": [[5.709, 0.0, 0.0], [0.0, 5.791, 0.0], [0.0, 0.0, 44.8]], "symbols": "O O Sr Sr O O Sn Sn O O Sr Sr O O O O Sn Sn O O Sr Sr O O O O Sr Sr O O Sn Sn O O Sr Sr O O O O Sn Sn O O Sr Sr O O Cu Cu Cu Cu Cu Cu Cu Cu Cu Cu Cu Cu Cu Cu Cu Cu Cu Cu Cu Cu Cu Cu Cu Cu Cu Cu Cu Cu Cu Cu Cu Cu Cu Cu Cu", "substrate_atoms": 48, "positions_from_the_learned_potential_A": [[1.44, 1.78, 6.98], [4.27, 4.01, 6.98], [1.43, 4.23, 7.21], [4.27, 1.55, 7.2], [2.85, 5.78, 8.74], [5.7, 0.0, 8.73], [1.43, 1.44, 8.98], [4.28, 4.35, 8.98], [2.86, 2.89, 9.3], [0.01, 2.9, 9.29], [4.28, 1.47, 11.01], [1.43, 4.32, 11.01], [4.28, 4.74, 11.0], [1.42, 1.05, 11.0], [2.85, 2.9, 12.72], [0.0, 2.9, 12.72], [4.28, 4.35, 13.02], [1.43, 1.44, 13.02], [2.85, 0.0, 13.26], [0.0, 0.0, 13.26], [4.28, 1.51, 14.83], [1.43, 4.28, 14.83], [4.28, 4.03, 15.04], [1.43, 1.76, 15.04], [1.43, 4.65, 17.22], [4.28, 1.14, 17.22], [1.43, 1.39, 17.43], [4.28, 4.41, 17.43], [2.85, 2.9, 19.0], [0.0, 2.9, 19.0], [1.43, 4.34, 19.24], [4.28, 1.45, 19.24], [2.85, 0.0, 19.54], [0.0, 0.0, 19.54], [4.31, 4.36, 21.21], [1.44, 1.43, 21.22], [4.3, 1.84, 21.27], [1.37, 3.95, 21.27], [2.91, 5.73, 22.97], [0.06, 0.07, 23.06], [4.27, 1.45, 23.28], [1.41, 4.34, 23.28], [2.79, 2.84, 23.5], [5.65, 2.95, 23.59], [4.18, 4.4, 25.02], [1.42, 1.39, 25.02], [4.19, 1.08, 25.33], [1.55, 4.71, 25.33], [1.72, 5.21, 37.82], [1.15, 3.47, 36.15], [1.72, 5.21, 34.41], [1.15, 3.48, 32.71], [1.72, 5.23, 31.02], [1.19, 3.54, 29.34], [1.63, 5.06, 27.32], [2.86, 2.9, 37.82], [2.29, 1.16, 36.15], [2.87, 2.9, 34.41], [2.3, 1.16, 32.71], [2.87, 2.9, 31.01], [2.33, 1.07, 29.22], [2.86, 2.9, 27.69], [5.15, 4.05, 37.82], [4.58, 2.32, 36.15], [5.15, 4.06, 34.41], [4.58, 2.32, 32.71], [5.13, 4.06, 30.99], [4.54, 2.26, 29.34], [5.13, 3.99, 27.77], [0.58, 1.74, 37.82], [0.01, 5.79, 36.15], [0.58, 1.74, 34.41], [0.01, 0.0, 32.71], [0.6, 1.74, 30.99], [0.01, 5.79, 29.25], [0.6, 1.8, 27.78], [4.0, 0.58, 37.82], [3.43, 4.63, 36.15], [4.01, 0.58, 34.41], [3.44, 4.63, 32.71], [4.01, 0.56, 31.02], [3.4, 4.72, 29.22], [4.1, 0.74, 27.32]], "relaxed_positions_A": [[1.44, 1.78, 6.98], [4.27, 4.01, 6.98], [1.43, 4.23, 7.21], [4.27, 1.55, 7.2], [2.85, 5.78, 8.74], [5.7, 0.0, 8.73], [1.43, 1.44, 8.98], [4.28, 4.35, 8.98], [2.86, 2.89, 9.3], [0.01, 2.9, 9.29], [4.28, 1.47, 11.01], [1.43, 4.32, 11.01], [4.28, 4.74, 11.0], [1.42, 1.05, 11.0], [2.85, 2.9, 12.72], [0.0, 2.9, 12.72], [4.28, 4.35, 13.02], [1.43, 1.44, 13.02], [2.85, 0.0, 13.26], [0.0, 0.0, 13.26], [4.28, 1.51, 14.83], [1.43, 4.28, 14.83], [4.28, 4.03, 15.04], [1.43, 1.76, 15.04], [1.43, 4.65, 17.22], [4.28, 1.14, 17.22], [1.43, 1.39, 17.43], [4.28, 4.41, 17.43], [2.85, 2.9, 19.0], [0.0, 2.9, 19.0], [1.43, 4.34, 19.24], [4.28, 1.45, 19.24], [2.85, 0.0, 19.54], [0.0, 0.0, 19.54], [4.32, 4.35, 21.24], [1.45, 1.43, 21.25], [4.29, 1.84, 21.26], [1.36, 3.95, 21.26], [2.92, 5.71, 22.92], [0.07, 0.08, 23.01], [4.26, 1.44, 23.28], [1.41, 4.35, 23.28], [2.76, 2.82, 23.47], [5.62, 2.97, 23.56], [4.16, 4.38, 25.06], [1.4, 1.4, 25.05], [4.18, 1.06, 25.3], [1.56, 4.73, 25.29], [1.71, 5.21, 37.91], [1.14, 3.47, 36.24], [1.72, 5.21, 34.51], [1.15, 3.47, 32.8], [1.72, 5.23, 31.08], [1.18, 3.53, 29.4], [1.62, 5.05, 27.37], [2.86, 2.89, 37.91], [2.29, 1.16, 36.24], [2.86, 2.9, 34.51], [2.29, 1.16, 32.8], [2.86, 2.9, 31.07], [2.33, 1.07, 29.27], [2.86, 2.89, 27.74], [5.14, 4.05, 37.91], [4.57, 2.32, 36.24], [5.14, 4.05, 34.51], [4.57, 2.32, 32.8], [5.12, 4.06, 31.06], [4.54, 2.26, 29.39], [5.12, 3.98, 27.8], [0.57, 1.74, 37.91], [0.0, 5.79, 36.24], [0.58, 1.74, 34.51], [0.0, 0.0, 32.8], [0.6, 1.73, 31.05], [0.0, 5.79, 29.29], [0.6, 1.8, 27.82], [4.0, 0.58, 37.91], [3.43, 4.63, 36.24], [4.0, 0.58, 34.51], [3.43, 4.63, 32.8], [4.0, 0.56, 31.08], [3.4, 4.71, 29.26], [4.1, 0.75, 27.36]], "largest_force_eV_per_A": 0.053}, "notes_on_the_results": {"known_limit": "Against measurements of liquid metals on crystals with a gap, this method's works of separation did worse than predicting no change. They are those of ideal, clean faces, and can be many times the measured ones, above all on diamond, SiC and nitrides. Our DFT code often warns that a k-mesh, which is shifted off Γ, lacks the crystal's symmetry. For 107 bulk crystals with that warning, the HSE06 gaps were within 0.1 eV of VASP's. Its effect on the slabs is untested. "}, "run_times": ["structure search with the learned potential PET-MAD and D3 (83 atoms): 163 s on 16 vCPUs (AMD EPYC).", "r²SCAN+rVV10 potentials and edges of a bulk crystal in our DFT code (24 atoms): 11 s on 16 vCPUs (AMD EPYC).", "HSE06 band edges of a bulk crystal in our DFT code (24 atoms): 8 s on 60 vCPUs (AMD EPYC).", "r²SCAN+rVV10 relaxation of a slab in our DFT code, 3 runs (35 to 83 atoms): 34 to 793 s each on 16 vCPUs (Intel Xeon).", "r²SCAN+rVV10 single point of a slab in our DFT code, 3 runs (35 to 83 atoms): 68 to 270 s each on 16 vCPUs (Intel Xeon)."]}